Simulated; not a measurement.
{"formula": "V7S12", "space_group": "C2/m", "property": "orbital make-up of the electronic states", "method": {"name": "r²SCAN+rVV10, with Löwdin's projections of the states", "program": "our DFT code", "known_error": "In our tests on 61 crystals, our DFT code and VASP agreed within 0.05 eV on a centre and 1 point on a share nine times in ten, but another choice of orbitals often changes a share by 10 to 60% of itself, and typically moves a centre by 0.1 eV, or by 0.3 for an early metal's d and 0.7 for a metal's p."}, "notes": ["Our DFT code projects the states on free atoms' orbitals, made orthogonal by Löwdin's method, and our own script averages over energy, so counts and shares are approximate.", "A shell's centre is the mean energy of the middle 80% of its filled states, over all its element's atoms, and its marks are the means around their 10% and 90% points. Its count includes its share of the bonds, so a formally empty shell has one too.", "Energies are from the Fermi level, and states are counted down to −17 eV. A shell may have gaps between its marks, so its centre is a mean and needn't be a level. Weight in a distant band can pull a mark far out, and the centre too.", "Densities of states are of both spins, and are converged to about 5%, except beside narrow peaks and in dips. Those at the Fermi level are averaged over about 0.1 eV, so beside a steep edge they take in its tail.", "The rest of the states lies in shells that aren't named, such as most elements' outer s, or in no orbital, as between the atoms. Most metals' empty p shells aren't projected on, so their neighbours' counts and shares take in part of that weight.", "The remaining notes are on the crystal's structure and ground state.", "Without a U, r²SCAN+rVV10 can turn an insulating sulfide or selenide with moments into a metal, as r²SCAN did GaV₄S₈ in our tests, though most such metals had no gap in HSE06 either.", "r²SCAN+rVV10 can give a metal moments that are too large, or that the real one lacks, and can choose the wrong order.", "r²SCAN's large moments on V made several metals' volumes over 5% too large in our tests."], "values": {"filled_shells": {"V 3d": {"electrons_per_atom": 3.9, "centre_eV": -2.4, "lower_mark_eV": -6.7, "upper_mark_eV": -0.3}, "S 3p": {"electrons_per_atom": 4.5, "centre_eV": -3.63, "lower_mark_eV": -5.9, "upper_mark_eV": -1.6}}, "states_at_the_fermi_level_per_eV_per_atom": 0.32, "mean_states_per_eV_per_atom_in_ranges_from_the_fermi_level": {"−1.5 to 0 eV": 0.47, "−0.3 to 0 eV": 0.48, "0 to 0.3 eV": 0.33, "0 to 1.5 eV": 0.39}, "shares_at_the_fermi_level_percent": {"V 3d": 81, "S 3p": 15, "the rest": 4}, "states_at_the_fermi_level_per_eV_per_atom_of_its_element": {"V 3d": 0.7, "S 3p": 0.078}}, "structure": {"cell": {"a": 5.541, "b": 9.579, "c": 12.07, "beta": 98.89}, "sites": [["V", "2a", 0, 0, 0], ["V", "4i", 0.0817, 0, 0.2514], ["V", "8j", 0.0864, 0.3325, 0.2507], ["S", "4i", 0.2086, 0, 0.6271], ["S", "4i", 0.2899, 0, 0.8728], ["S", "8j", 0.2087, 0.166, 0.128], ["S", "8j", 0.209, 0.3348, 0.6277]], "relaxed_in": "r²SCAN+rVV10", "starting_structure": "a guess, made by putting other elements into another crystal's structure, and relaxing or resizing it with learned potentials"}, "ground_state": {"method": "r²SCAN+rVV10", "program": "our DFT code", "energy_above_hull_meV_per_atom": 33, "magnetic_order": "antiferromagnetic"}, "notes_on_the_results": {"notes": ["Within 1.5 eV of the Fermi level the density of states, per eV and atom and averaged over about 0.1 eV, is highest (1.03) at the upper end of that range. Within 1.5 eV of the Fermi level it is lowest (0.10) at +0.60 eV."]}, "run_times": {"this_property": ["Our DFT code, r²SCAN+rVV10 single point with density of states (38 atoms, 112 k-points, 768-point k-mesh for the density of states, spin-polarised): 5.8 min on 16 vCPUs (AMD EPYC)."]}}